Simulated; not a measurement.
{"series": "Ordered monolayers: R = 11-aminoundecyl; R–SH → RS* + ½ H₂", "what_changes": "the face", "about": "These values are gathered from the members' own records, and the series may have further members that aren't given here. A pair of members is compared in the methods that have both. The methods disagree on it if two put it in opposite orders, each by more than any stated margin, and it's otherwise too close to tell if one is within that margin. Signs are counted likewise. A percentage is null where the mean size is within the margin. Agreement between methods doesn't show that they're right.", "quantities": [{"quantity": "the energy of the equation, per molecule, in eV", "methods_and_checks": ["Plane-wave PAW DFT in VASP 6.6.1, at 0 K with no vibrations. rev-vdW-DF2 relaxed the structures, and r²SCAN+rVV10, optB88-vdW and BEEF-vdW are single points on those. Each member's value is that of its density nearest to close packing, of up to three, leaving out any so crowded that a sparser layer is over 0.1 eV lower per molecule and lower even per area, and if possible any with an unbound molecule. Its note gives that density, which also moves its values. These calculations missed our marks against measured monolayers, as their changes of work function are off by 69 to 87%, mostly too negative, and their energies are unchecked. A second, harder search of 55 random layers found a packing over 0.1 eV lower for 3 of them, by up to 0.3 eV (16%). It moved their changes of work function, which depend strongly on the packing, by about 0.14 eV (12%) on average, and by up to 1.6 eV."], "members": [{"member": "bare Ag(111)", "note": "At 4.63 molecules per nm².", "rev-vdW-DF2": -1.67, "r²SCAN+rVV10": -1.84, "optB88-vdW": -2.09, "BEEF-vdW": -1.09}, {"member": "bare Al(111)", "note": "At 4.84 molecules per nm². This slab is thin: in single points with six more planes, three layers bound 0.05 to 0.14 eV (3 to 4%) more weakly, and their changes of work function were up to 0.1 eV (8%) more negative.", "rev-vdW-DF2": -2.11, "r²SCAN+rVV10": -2.04, "optB88-vdW": -2.55, "BEEF-vdW": -1.65}, {"member": "bare Au(111)", "note": "At 4.58 molecules per nm².", "rev-vdW-DF2": -1.54, "r²SCAN+rVV10": -1.62, "optB88-vdW": -1.91, "BEEF-vdW": -0.86}, {"member": "bare Co(0001)", "note": "At 4.76 molecules per nm².", "rev-vdW-DF2": -2.67, "r²SCAN+rVV10": -2.69, "optB88-vdW": -3.01, "BEEF-vdW": -1.89}, {"member": "bare Cu(100)", "note": "At 4.51 molecules per nm².", "rev-vdW-DF2": -2.39, "r²SCAN+rVV10": -2.68, "optB88-vdW": -2.72, "BEEF-vdW": -1.85}, {"member": "bare Cu(111)", "note": "At 4.55 molecules per nm².", "rev-vdW-DF2": -2.08, "r²SCAN+rVV10": -2.3, "optB88-vdW": -2.47, "BEEF-vdW": -1.48}, {"member": "bare Ir(111)", "note": "At 4.49 molecules per nm². ", "rev-vdW-DF2": -2.72, "r²SCAN+rVV10": -2.89, "optB88-vdW": -3.03, "BEEF-vdW": -2.09}, {"member": "bare Mo(110)", "note": "At 4.77 molecules per nm².", "rev-vdW-DF2": -3.4, "r²SCAN+rVV10": -3.6, "optB88-vdW": -3.74, "BEEF-vdW": -2.89}, {"member": "bare Ni(111)", "note": "At 4.81 molecules per nm².", "rev-vdW-DF2": -2.58, "r²SCAN+rVV10": -2.77, "optB88-vdW": -2.93, "BEEF-vdW": -1.86}, {"member": "bare NiAl(110)", "note": "At 4.33 molecules per nm².", "rev-vdW-DF2": -2.1, "r²SCAN+rVV10": -2.2, "optB88-vdW": -2.41, "BEEF-vdW": -1.62}, {"member": "bare Pt(111)", "note": "At 5.00 molecules per nm².", "rev-vdW-DF2": -2.37, "r²SCAN+rVV10": -2.54, "optB88-vdW": -2.69, "BEEF-vdW": -1.62}, {"member": "bare Rh(111)", "note": "At 4.60 molecules per nm².", "rev-vdW-DF2": -2.85, "r²SCAN+rVV10": -3.11, "optB88-vdW": -3.17, "BEEF-vdW": -2.14}, {"member": "bare Ru(0001)", "note": "At 4.54 molecules per nm².", "rev-vdW-DF2": -3.12, "r²SCAN+rVV10": -3.3, "optB88-vdW": -3.43, "BEEF-vdW": -2.49}, {"member": "bare RuAl(110)", "note": "At 5.32 molecules per nm².", "rev-vdW-DF2": -2.93, "r²SCAN+rVV10": -3.07, "optB88-vdW": -3.28, "BEEF-vdW": -2.23}, {"member": "bare Ta(110)", "note": "At 4.35 molecules per nm². ", "rev-vdW-DF2": -3.7, "r²SCAN+rVV10": -3.98, "optB88-vdW": -3.99, "BEEF-vdW": -3.33}, {"member": "bare TiN(100)", "note": "At 4.48 molecules per nm².", "rev-vdW-DF2": -2.14, "r²SCAN+rVV10": -2.29, "optB88-vdW": -2.62, "BEEF-vdW": -1.72}, {"member": "bare W(110)", "note": "At 4.72 molecules per nm².", "rev-vdW-DF2": -3.31, "r²SCAN+rVV10": -3.49, "optB88-vdW": -3.61, "BEEF-vdW": -2.8}], "agreement": {"margin": 0.1, "all methods": {"on_each_member's_sign": {"agree": 17, "disagree": 0}, "on_each_pair's_order": {"agree": 117, "disagree": 2, "too_close_to_tell": 17}}, "r²SCAN+rVV10 against rev-vdW-DF2": {"on_each_member's_sign": {"agree": 17, "disagree": 0}, "on_each_pair's_order": {"agree": 123, "disagree": 0, "too_close_to_tell": 13}, "mean_difference": -0.161, "mean_absolute_difference_as_percent_of_the_mean_size": 6.6, "mean_absolute_difference_in_changes_between_members_as_percent_of_their_mean_size": 14.0}, "optB88-vdW against rev-vdW-DF2": {"on_each_member's_sign": {"agree": 17, "disagree": 0}, "on_each_pair's_order": {"agree": 122, "disagree": 0, "too_close_to_tell": 14}, "mean_difference": -0.351, "mean_absolute_difference_as_percent_of_the_mean_size": 13.7, "mean_absolute_difference_in_changes_between_members_as_percent_of_their_mean_size": 8.2}, "BEEF-vdW against rev-vdW-DF2": {"on_each_member's_sign": {"agree": 17, "disagree": 0}, "on_each_pair's_order": {"agree": 119, "disagree": 0, "too_close_to_tell": 17}, "mean_difference": 0.592, "mean_absolute_difference_as_percent_of_the_mean_size": 23.1, "mean_absolute_difference_in_changes_between_members_as_percent_of_their_mean_size": 20.3}}}, {"quantity": "the change of work function, in eV", "methods_and_checks": ["Plane-wave PAW DFT in VASP 6.6.1, at 0 K with no vibrations. rev-vdW-DF2 relaxed the structures, and r²SCAN+rVV10, optB88-vdW and BEEF-vdW are single points on those. Each member's value is that of its density nearest to close packing, of up to three, leaving out any so crowded that a sparser layer is over 0.1 eV lower per molecule and lower even per area, and if possible any with an unbound molecule. Its note gives that density, which also moves its values. These calculations missed our marks against measured monolayers, as their changes of work function are off by 69 to 87%, mostly too negative, and their energies are unchecked. A second, harder search of 55 random layers found a packing over 0.1 eV lower for 3 of them, by up to 0.3 eV (16%). It moved their changes of work function, which depend strongly on the packing, by about 0.14 eV (12%) on average, and by up to 1.6 eV."], "members": [{"member": "bare Ag(111)", "note": "At 4.63 molecules per nm².", "rev-vdW-DF2": -1.07, "r²SCAN+rVV10": -0.98, "optB88-vdW": -1.06, "BEEF-vdW": -0.82}, {"member": "bare Al(111)", "note": "At 4.84 molecules per nm². This slab is thin: in single points with six more planes, three layers bound 0.05 to 0.14 eV (3 to 4%) more weakly, and their changes of work function were up to 0.1 eV (8%) more negative.", "rev-vdW-DF2": -1.31, "r²SCAN+rVV10": -1.43, "optB88-vdW": -1.25, "BEEF-vdW": -1.22}, {"member": "bare Au(111)", "note": "At 4.58 molecules per nm².", "rev-vdW-DF2": -1.97, "r²SCAN+rVV10": -1.89, "optB88-vdW": -1.93, "BEEF-vdW": -1.72}, {"member": "bare Co(0001)", "note": "At 4.76 molecules per nm².", "rev-vdW-DF2": -1.85, "r²SCAN+rVV10": -1.91, "optB88-vdW": -1.79, "BEEF-vdW": -1.65}, {"member": "bare Cu(100)", "note": "At 4.51 molecules per nm².", "rev-vdW-DF2": -2.18, "r²SCAN+rVV10": -2.23, "optB88-vdW": -2.05, "BEEF-vdW": -2.0}, {"member": "bare Cu(111)", "note": "At 4.55 molecules per nm².", "rev-vdW-DF2": -1.47, "r²SCAN+rVV10": -1.51, "optB88-vdW": -1.4, "BEEF-vdW": -1.28}, {"member": "bare Ir(111)", "note": "At 4.49 molecules per nm². ", "rev-vdW-DF2": -2.36, "r²SCAN+rVV10": -2.35, "optB88-vdW": -2.3, "BEEF-vdW": -2.18}, {"member": "bare Mo(110)", "note": "At 4.77 molecules per nm².", "rev-vdW-DF2": -2.18, "r²SCAN+rVV10": -2.27, "optB88-vdW": -2.13, "BEEF-vdW": -2.01}, {"member": "bare Ni(111)", "note": "At 4.81 molecules per nm².", "rev-vdW-DF2": -2.39, "r²SCAN+rVV10": -2.31, "optB88-vdW": -2.33, "BEEF-vdW": -2.19}, {"member": "bare NiAl(110)", "note": "At 4.33 molecules per nm².", "rev-vdW-DF2": -2.49, "r²SCAN+rVV10": -2.63, "optB88-vdW": -2.43, "BEEF-vdW": -2.36}, {"member": "bare Pt(111)", "note": "At 5.00 molecules per nm².", "rev-vdW-DF2": -2.84, "r²SCAN+rVV10": -2.83, "optB88-vdW": -2.79, "BEEF-vdW": -2.63}, {"member": "bare Rh(111)", "note": "At 4.60 molecules per nm².", "rev-vdW-DF2": -2.46, "r²SCAN+rVV10": -2.42, "optB88-vdW": -2.42, "BEEF-vdW": -2.25}, {"member": "bare Ru(0001)", "note": "At 4.54 molecules per nm².", "rev-vdW-DF2": -2.12, "r²SCAN+rVV10": -2.13, "optB88-vdW": -2.07, "BEEF-vdW": -1.91}, {"member": "bare RuAl(110)", "note": "At 5.32 molecules per nm².", "rev-vdW-DF2": -0.75, "r²SCAN+rVV10": -0.78, "optB88-vdW": -0.7, "BEEF-vdW": -0.64}, {"member": "bare Ta(110)", "note": "At 4.35 molecules per nm². ", "rev-vdW-DF2": -3.21, "r²SCAN+rVV10": -3.39, "optB88-vdW": -3.17, "BEEF-vdW": -3.1}, {"member": "bare TiN(100)", "note": "At 4.48 molecules per nm².", "rev-vdW-DF2": 1.12, "r²SCAN+rVV10": 1.33, "optB88-vdW": 1.18, "BEEF-vdW": 1.29}, {"member": "bare W(110)", "note": "At 4.72 molecules per nm².", "rev-vdW-DF2": -3.05, "r²SCAN+rVV10": -3.18, "optB88-vdW": -3.0, "BEEF-vdW": -2.9}], "agreement": {"margin": 0.3, "all methods": {"on_each_member's_sign": {"agree": 17, "disagree": 0}, "on_each_pair's_order": {"agree": 105, "disagree": 0, "too_close_to_tell": 31}}, "r²SCAN+rVV10 against rev-vdW-DF2": {"on_each_member's_sign": {"agree": 17, "disagree": 0}, "on_each_pair's_order": {"agree": 107, "disagree": 0, "too_close_to_tell": 29}, "mean_difference": -0.0194, "mean_absolute_difference_as_percent_of_the_mean_size": 3.9, "mean_absolute_difference_in_changes_between_members_as_percent_of_their_mean_size": 10.7}, "optB88-vdW against rev-vdW-DF2": {"on_each_member's_sign": {"agree": 17, "disagree": 0}, "on_each_pair's_order": {"agree": 108, "disagree": 0, "too_close_to_tell": 28}, "mean_difference": 0.0553, "mean_absolute_difference_as_percent_of_the_mean_size": 2.7, "mean_absolute_difference_in_changes_between_members_as_percent_of_their_mean_size": 2.0}, "BEEF-vdW against rev-vdW-DF2": {"on_each_member's_sign": {"agree": 17, "disagree": 0}, "on_each_pair's_order": {"agree": 108, "disagree": 0, "too_close_to_tell": 28}, "mean_difference": 0.177, "mean_absolute_difference_as_percent_of_the_mean_size": 8.6, "mean_absolute_difference_in_changes_between_members_as_percent_of_their_mean_size": 5.0}}}]}